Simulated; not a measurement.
{"formula": "KMgVO4", "space_group": "R-3", "property": "orbital make-up of the electronic states", "method": {"name": "r²SCAN, with Löwdin's projections of the states", "program": "our DFT code", "known_error": "In our tests on 61 crystals, our DFT code and VASP agreed within 0.05 eV on a centre and 1 point on a share nine times in ten, but another choice of orbitals often changes a share by 10 to 60% of itself, and typically moves a centre by 0.1 eV, or by 0.3 for an early metal's d and 0.7 for a metal's p."}, "notes": ["Our DFT code projects the states on free atoms' orbitals, made orthogonal by Löwdin's method, and our own script averages over energy, so counts and shares are approximate.", "A shell's centre is the mean energy of the middle 80% of its filled states, over all its element's atoms, and its marks are the means around their 10% and 90% points. Its count includes its share of the bonds, so a formally empty shell has one too.", "What a shell has below the lowest energy that is counted, as in the 2s bands of N, O and F, is left out, so its count can be short.", "Energies are from the valence-band top, and states are counted down to −12 eV, or −17 for K 3p. A shell may have gaps between its marks, so its centre is a mean and needn't be a level. Weight in a distant band can pull a mark far out, and the centre too.", "The shares of the highest filled and the lowest empty state are means over any states that are degenerate with them. Those within 0.3 eV can differ, since a flatter band nearby can outweigh that state.", "The rest of the states lies in shells that aren't named, such as most elements' outer s, or in no orbital, as between the atoms. Most metals' empty p shells aren't projected on, so their neighbours' counts and shares take in part of that weight.", "The remaining notes are on the crystal's structure and ground state.", "In a chromate or an alkali metal's vanadate, the gap in r²SCAN can be too wide, as four were by 15 to 23% in our tests."], "structure": {"cell": {"a": 5.081, "c": 28.534}, "sites": [["K", "6c", 0, 0, 0.2132], ["Mg", "6c", 0, 0, 0.3359], ["V", "6c", 0, 0, 0.0605], ["O", "6c", 0, 0, 0.1194], ["O", "18f", 0.0065, 0.3482, 0.6254]], "relaxed_in": "r²SCAN", "starting_structure": "a guess, made by putting other elements into another crystal's structure, and relaxing or resizing it with learned potentials"}, "values": {"filled_shells": {"K 3p": {"electrons_per_atom": 6.0, "centre_eV": -11.25, "lower_mark_eV": -11.3, "upper_mark_eV": -11.2}, "V 3d": {"electrons_per_atom": 2.9, "centre_eV": -2.7, "lower_mark_eV": -3.7, "upper_mark_eV": -1.9}, "O 2p": {"electrons_per_atom": 5.0, "centre_eV": -1.67, "lower_mark_eV": -3.4, "upper_mark_eV": -0.2}}, "shares_within_0.3_eV_of_the_valence_band_top_percent": {"O 2p": 97, "V 3d": 1, "the rest": 2}, "shares_within_0.3_eV_of_the_conduction_band_bottom_percent": {"V 3d": 69, "O 2p": 26, "the rest": 5}, "shares_of_the_highest_filled_state_percent": {"O 2p": 98, "V 3d": 1, "the rest": 1}, "shares_of_the_lowest_empty_state_percent": {"V 3d": 70, "O 2p": 22, "the rest": 8}}, "ground_state": {"method": "r²SCAN", "program": "our DFT code", "energy_above_hull_meV_per_atom": 0, "magnetic_order": "none"}, "notes_on_the_results": {"notes": ["The highest energy at which K 3p holds most of the states is −11.09 eV, and the next band begins 6.95 eV above that."]}, "run_times": {"this_property": ["Our DFT code, r²SCAN single point with density of states (14 atoms, 6×6×6 k-mesh, 13×13×13 k-mesh for the density of states): 29 s on 16 vCPUs (Intel Xeon)."]}}